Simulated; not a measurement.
{"material": "amorphous Ge₁₉Si₁₂Te₃₅.₂Se₃₃.₈", "family": "chalcogenide glasses", "design": {"Ge": 19, "As": 0, "Sb": 0, "Si": 12, "Ga": 0, "chalcogens": {"Te": 51, "Se": 49}}, "nominal_atomic_percent": {"Ge": 19, "Si": 12, "Te": 35.19, "Se": 33.81}, "method": "One small cell of this glass, which a learned potential quenched from the melt. r²SCAN-D3 in the DFT code relaxed the atoms without spin, in a cell whose volume the potential had set, and HSE06 was run on the result. A gap lies between a cell's highest filled and lowest empty levels at Γ. The gap without tail states leaves about four orbitals per hundred atoms out of each band. The formation energy is from the elements' crystals, with no correction. The quench is many orders of magnitude faster than any real melt's, and the glass has no hydrogen or pores, so a deposited film may be denser or lighter. This composition may crystallise or unmix when it is really melted. In tests r²SCAN-D3 lowered the potential's resting cells by 20 to 75 meV/atom, so the potential's structures are approximate.", "check_against_measurements": "None of these values has been checked against measurements.", "atoms_in_the_cell": {"Ge": 15, "Se": 27, "Si": 9, "Te": 28}, "shows_crystalline_order": false, "formation_energy_ev_per_atom": -0.114, "r2scan_gap_ev": 0.639, "r2scan_gap_without_tail_states_ev": 1.156, "hse06_gap_ev": 1.048, "hse06_gap_without_tail_states_ev": 1.569, "relaxation": {"converged": true, "steps": 10, "energy_change_ev": -1.509, "largest_force_left_ev_per_angstrom": 0.037}, "structure_from_the_learned_potential": {"cubic_cell_side_angstrom": 13.892, "positions_angstrom": {"Ge": [[4.329, 12.027, 7.373], [2.326, 6.249, 6.303], [8.156, 8.831, 6.169], [5.658, 10.621, 13.412], [5.026, 9.637, 4.484], [12.757, 0.394, 4.704], [4.128, 2.136, 1.982], [5.17, 1.272, 5.79], [7.416, 3.289, 13.131], [4.86, 7.157, 1.706], [11.27, 7.365, 13.738], [13.273, 9.989, 0.959], [6.577, 12.942, 8.156], [9.282, 13.705, 12.601], [4.114, 4.144, 3.42]], "Se": [[12.318, 13.688, 2.465], [5.799, 8.763, 6.572], [10.121, 11.779, 13.789], [9.099, 11.009, 6.17], [3.43, 3.361, 10.096], [11.699, 9.961, 2.76], [5.966, 12.902, 0.113], [6.947, 10.738, 11.384], [7.336, 0.75, 6.648], [8.919, 3.806, 3.638], [10.818, 1.396, 5.554], [1.092, 11.109, 2.203], [11.436, 4.947, 13.132], [3.504, 8.133, 3.404], [7.669, 5.651, 13.56], [8.112, 5.273, 6.993], [0.774, 5.926, 10.935], [0.6, 1.949, 5.176], [13.232, 12.132, 5.552], [11.606, 5.097, 5.557], [11.456, 4.598, 9.423], [11.188, 7.992, 11.263], [3.506, 6.72, 8.466], [7.931, 3.438, 10.781], [12.312, 3.28, 2.353], [6.02, 5.339, 2.667], [0.707, 4.528, 7.642]], "Si": [[2.231, 5.088, 9.36], [11.047, 3.288, 4.278], [13.334, 5.852, 9.092], [10.647, 5.81, 11.202], [7.062, 12.929, 11.981], [8.316, 5.607, 11.363], [9.388, 5.466, 5.13], [13.067, 11.705, 3.312], [0.555, 2.931, 3.131]], "Te": [[9.206, 7.347, 8.16], [1.117, 12.097, 9.867], [3.382, 6.075, 13.727], [6.952, 10.671, 3.086], [3.15, 10.106, 13.158], [10.988, 0.572, 10.781], [7.02, 7.279, 10.01], [1.115, 2.115, 11.238], [6.921, 8.794, 0.989], [12.57, 1.599, 12.718], [3.308, 11.461, 5.036], [12.43, 11.357, 12.795], [2.186, 13.558, 11.948], [8.957, 7.661, 4.002], [1.679, 1.436, 1.436], [12.879, 8.173, 8.2], [8.604, 11.362, 8.655], [5.359, 0.312, 3.34], [1.707, 5.188, 3.151], [5.858, 0.431, 10.302], [4.951, 2.481, 13.393], [0.645, 8.371, 6.028], [4.112, 7.872, 11.803], [3.271, 0.506, 7.433], [9.052, 1.724, 0.5], [3.243, 10.521, 9.198], [0.031, 7.645, 0.267], [4.772, 3.83, 5.904]]}}, "structure_relaxed_by_dft": {"cubic_cell_side_angstrom": 13.892, "positions_angstrom": {"Ge": [[4.253, 11.902, 7.538], [2.363, 6.545, 6.359], [8.039, 8.649, 6.062], [5.447, 10.72, 13.31], [4.975, 9.518, 4.333], [12.987, 0.45, 4.885], [4.099, 2.189, 2.01], [4.972, 1.239, 5.795], [7.309, 3.253, 13.127], [4.925, 7.153, 1.476], [11.465, 7.638, 13.639], [13.322, 10.084, 1.162], [6.489, 12.85, 8.239], [9.173, 13.608, 12.62], [4.03, 4.177, 3.489]], "Se": [[12.386, 13.691, 2.706], [5.69, 8.341, 6.295], [9.922, 11.932, 0.289], [8.895, 10.876, 6.036], [3.672, 3.32, 9.901], [11.824, 9.985, 3.043], [5.956, 12.913, 0.164], [6.715, 10.746, 11.292], [7.133, 0.492, 6.541], [9.014, 3.61, 3.812], [11.072, 1.435, 5.84], [1.184, 11.214, 2.365], [11.737, 5.157, 13.175], [3.475, 8.44, 2.839], [7.86, 5.563, 13.584], [8.169, 5.164, 6.978], [0.854, 5.619, 10.951], [0.817, 2.076, 5.17], [13.507, 12.205, 5.764], [11.728, 5.171, 5.523], [11.504, 4.678, 9.326], [11.202, 8.037, 11.137], [3.62, 6.802, 8.571], [7.813, 3.379, 10.797], [12.322, 3.186, 2.44], [5.92, 5.526, 2.872], [0.871, 4.767, 7.57]], "Si": [[2.46, 5.036, 9.38], [11.19, 3.235, 4.441], [13.434, 5.909, 9.106], [10.84, 5.802, 11.231], [6.957, 12.92, 11.983], [8.504, 5.478, 11.383], [9.495, 5.394, 5.136], [13.194, 11.724, 3.543], [0.634, 2.949, 3.078]], "Te": [[9.144, 7.258, 8.141], [0.849, 11.913, 10.047], [3.819, 6.123, 13.299], [6.983, 10.519, 2.974], [2.93, 10.23, 13.3], [10.814, 0.227, 10.706], [7.174, 7.272, 10.105], [0.865, 1.979, 11.099], [6.925, 8.843, 0.787], [12.376, 1.696, 12.471], [3.519, 11.456, 5.095], [12.114, 11.263, 13.041], [2.072, 13.526, 11.894], [9.106, 7.567, 3.978], [1.689, 1.379, 1.423], [13.062, 8.332, 8.445], [8.684, 11.41, 8.5], [5.529, 0.53, 3.351], [1.682, 5.251, 3.133], [5.841, 0.458, 10.276], [4.748, 2.664, 13.412], [0.398, 8.312, 5.977], [3.655, 8.298, 11.479], [3.112, 0.327, 7.404], [8.939, 1.656, 0.475], [2.794, 10.288, 9.008], [0.252, 7.917, 0.16], [4.556, 3.795, 6.022]]}}, "run_times": ["a learned potential's quench at 0.5 K/ps in LAMMPS, 4 melts to a run, 4 runs (399 to 401 atoms): 6,802 to 7,122 s each on 4 vCPUs (AMD EPYC).", "a learned potential's quench of 6 small cells in LAMMPS (80 atoms): 249 s on 4 vCPUs (AMD EPYC).", "r²SCAN-D3 relaxation, 6 runs (77 to 80 atoms): 141 to 576 s each on 16 vCPUs (AMD EPYC).", "r²SCAN-D3 single point, 6 runs (77 to 80 atoms): 11 to 43 s each on 16 vCPUs (AMD EPYC, Intel Xeon).", "HSE06 single point, 6 runs (77 to 80 atoms): 36 to 48 s each on 16 vCPUs (AMD EPYC)."]}